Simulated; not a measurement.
{"material": "Cmcm TiSi₂(001) on I4₁/amd ScVO₄(101)", "family": "metals on semiconductors and insulators", "design": {"substrate": "ScVO4", "film": "TiSi2 Cmcm", "fit": 1}, "method": "One abrupt interface between two stoichiometric slabs in vacuum, at 0 K, with the film strained to the substrate. Indices are on the axes of each space group's standard setting. Each crystal was relaxed beforehand in r²SCAN+rVV10 in VASP. The learned potential PET-MAD ranked its faces and endings, and with D3 chose the arrangement, and but for magnetic metals and some other magnets set the film's thinning and inner displacements and each slab's far face, which DFT holds as they are. r²SCAN+rVV10 in our DFT code (PAW, 480 eV, dipole correction) relaxed up to 6 Å on each side of the interface, and the same atoms of each slab alone, for up to three pairs of endings. The values are those of the pair with the highest work of separation less the cost of its two cuts, which is the potential's less what the bare slabs gain in DFT. Band edges are those of the unstrained bulk crystals in HSE06, plus any spin–orbit shift from r²SCAN in VASP, lined up by the atoms' potentials in each slab's middle, and followed to the interface along any field there.", "check_against_measurements": {"summary": "The barriers were compared with published measurements on 249 pairs, whatever face was measured and with a pair's two barriers related by its measured gap, and were 0.45 eV off for electrons and 0.53 for holes (root mean square), with the largest misses on wide gaps. Their differences between two substrates under one metal beat predicting none, though for electrons only narrowly without the gaps of over 5 eV, but those between two metals on one substrate didn't: they were 0.44 eV off against 0.38, though 70% of those measured at 0.2 eV or more had the right sign. The works were compared with those of 62 pairs, mostly from liquid drops on ceramics or glass and then raised by 28% (the median by which the solid metals' calculated surface energies exceed their liquids' measured surface tensions), and were 0.76 J/m² too high on average, most of all on nitrides, SiC and diamond, and their differences were worse than predicting none (1.04 against 0.54 J/m²). The dipole is unchecked. Where two metals' barriers were calculated to differ by 0.65 eV or more, the measured difference was typically a third of that, so a ranking of metals is the calculation's, and may not hold in real contacts. The 25 electron barriers that were calculated at 0.6 eV or less, with 1.5 eV or more for holes, were 0.5 eV too low on average. About a fifth of the library was added after this comparison: most of its magnets, ordered alloys and semimetals, every crystal of over 24 atoms, and those with Pr, Nd or a noble gas. Eleven electron barriers with those metals, seven of them Cr's, were then 0.77 eV off, or 0.43 without Cr on BN, which was 2.2 eV too low. Three more were stopped unfinished.", "properties": {"electron barrier": {"bar": "missed, with an error in a change of substrate of 0.63 eV, against a bar of 0.40 and 1.31 for predicting no change", "least_change_taken_as_resolved": "0.65 eV"}, "hole barrier": {"bar": "missed, with an error in a change of substrate of 0.80 eV, against a bar of 0.40 and 1.71 for predicting no change", "least_change_taken_as_resolved": "0.8 eV"}}, "failed": {"a barrier's change between two metals on one substrate": "an error of 0.44 eV, against a bar of 0.40 and 0.38 for predicting no change", "work of separation": "an error in a change of 1.04 J/m², against a bar of 0.45 and 0.54 for predicting no change"}}, "known_limit": "Against measurements of liquid metals on crystals with a gap, this method's works of separation did worse than predicting no change. They are those of ideal, clean faces, and can be many times the measured ones, above all on diamond, SiC and nitrides.", "warnings": ["Nothing tests how far the two crystals would react in time, or whether this interface could be grown. Other faces, endings or oxygen contents can give very different values."], "caution": "Some of these results are doubtful; see the notes after them.", "substrate": {"formula": "ScVO4", "space_group": "I4_1/amd", "lattice_lengths_A": [6.775, 6.775, 6.118], "face": "(101)", "cells_in_the_ending": 1, "outer_planes_before_relaxing": "Sc, O₃ at 0.4 Å, VO at 1.1 Å, VO at 2.3 Å", "on_the_relaxed_bare_face": "each element's outermost atom lies at a depth of 0.0 Å for O, 0.2 Å for Sc and 0.8 Å for V", "hse06_gap_eV": 4.14, "r2scan_rvv10_gap_without_spin_orbit_coupling_eV": 2.99, "spin_orbit_coupling_included": false, "bare_ionisation_energy_eV": 7.41, "bare_electron_affinity_eV": 3.27}, "film": {"formula": "TiSi2", "space_group": "Cmcm", "lattice_lengths_A": [3.522, 13.501, 3.563], "face": "(001)", "cells_in_the_ending": 1, "outer_planes_before_relaxing": "TiSi₂, TiSi₂ at 1.8 Å", "on_the_relaxed_bare_face": "each element's outermost atom lies at a depth of 0.0 Å for Si and 0.2 Å for Ti", "note": "The lattice lengths are the unstrained crystal's, and the bare levels the strained film's.", "bare_work_function_eV": 4.5}, "fit": "4 cells of TiSi₂(001) on 3 of ScVO₄(101), with [1-10] along [010], in 92.8 Å² and 228 atoms; the film is strained by +0.4% and −2.9% in the plane and +0.5% along its normal", "values": {"electron_barrier_eV": 0.28, "hole_barrier_eV": 3.86, "work_of_separation_J_per_m2": 0.98, "shortest_distance_across_A": 1.76, "interface_dipole_eV": 0.95}, "standard_errors": {"electron_barrier_eV": 0.2, "hole_barrier_eV": 0.2, "interface_dipole_eV": 0.2}, "definitions": {"electron_barrier_eV": "The substrate's conduction edge less the Fermi level.", "hole_barrier_eV": "The Fermi level less the substrate's valence edge.", "work_of_separation_J_per_m2": "The energy to part the interface into two relaxed slabs, with the film still strained.", "shortest_distance_across_A": "The shortest distance between an atom of the substrate and one of the film.", "interface_dipole_eV": "How far joining raises the film's levels against the substrate's, from where a common vacuum level puts them.", "standard_errors": "Rough allowances for tied endings, a field in a slab, charge in r²SCAN's bands or a semimetal's gap on the k-mesh. They aren't statistical, and leave out the method's own error."}, "search": ["the learned potential PET-MAD, with D3's dispersion, relaxed 32 placings, and has a work of separation of 1.35 J/m² for this one", "ScVO₄ ends, before relaxing and in one cell of its face, in Sc, O₃ at 0.4 Å, VO at 1.1 Å, VO at 2.3 Å", "TiSi₂ ends, before relaxing and in one cell of its face, in TiSi₂, TiSi₂ at 1.8 Å"], "other_endings": [], "bonding": "shortest distance across 1.76 Å (Si–O, the film's atom first); contacts within 1.17 times their covalent radii and 0.7 Å of both atoms' shortest: Si–O 3.2 per nm² at 1.76–1.82 Å, Ti–O 4.3 per nm² at 2.03–2.23 Å, Si–Sc 5.4 per nm² at 2.89–3.03 Å", "structure": {"cell_A": [[-4.038, 5.44, 0.0], [-8.976, -10.88, 0.0], [0.0, 0.0, 43.2]], "symbols": "Sc O O O O V V O O O O Sc Sc O O O O V V O O O O Sc Sc O O O O V V O O O O Sc Sc O O O O V V O O O O Sc Sc O O O O V V O O O O Sc Sc O O O O V V O O O O Sc Sc O O O O V V O O O O Sc Sc O O O O V V O O O O Sc Sc O O O O V V O O O O Sc Sc O O O O V V O O O O Sc Sc O O O O V V O O O O Sc Sc O O O O V V O O O O Sc Ti Si Si Ti Si Si Ti Si Si Ti Si Si Ti Si Si Ti Si Si Ti Si Si Ti Si Si Ti Si Si Ti Si Si Ti Si Si Ti Si Si Ti Si Si Ti Si Si Ti Si Si Ti Si Si Ti Si Si Ti Si Si Ti Si Si Ti Si Si Ti Si Si Ti Si Si Ti Si Si Ti Si Si Ti Si Si Ti Si Si Ti Si Si Ti Si Si", "substrate_atoms": 144, "positions_from_the_learned_potential_A": [[-6.03, -4.47, 7.06], [-5.8, 2.42, 6.82], [-3.41, -0.81, 6.82], [-0.41, -0.3, 7.33], [-4.46, -3.31, 7.51], [-3.08, -2.28, 7.58], [-0.31, -0.23, 8.98], [-6.23, -4.62, 9.07], [-2.94, -2.18, 9.32], [-7.39, 0.38, 9.73], [-5.81, -1.74, 9.73], [-4.72, -3.5, 10.04], [-1.97, -1.46, 11.14], [-5.06, -5.4, 11.51], [-6.63, -3.28, 11.51], [-3.78, -2.8, 11.74], [-0.47, -0.35, 12.23], [-6.43, -4.77, 12.3], [-3.59, -2.66, 13.43], [-2.22, -1.65, 13.5], [-6.24, -4.63, 13.99], [-4.96, -2.05, 14.24], [-7.43, 1.29, 14.24], [-0.75, -0.55, 14.57], [-5.23, -3.88, 15.7], [-5.06, 3.05, 16.03], [-2.58, -0.29, 16.03], [-7.07, -5.25, 16.28], [-3.76, -2.79, 16.77], [-2.39, -1.78, 16.84], [-6.88, -5.11, 17.97], [-5.51, -4.09, 18.04], [-2.27, -1.69, 18.58], [-6.62, 0.93, 18.77], [-5.08, -1.17, 18.79], [-4.04, -3.0, 19.08], [-1.19, -0.86, 20.16], [-4.39, -4.91, 20.61], [-5.86, -2.73, 20.75], [-3.22, -2.38, 21.05], [-7.14, -5.15, 21.32], [-5.66, -4.23, 21.5], [-2.93, -2.03, 22.65], [-1.63, -0.94, 22.44], [-5.56, -4.31, 23.28], [-4.41, -1.55, 23.66], [-6.46, 2.0, 23.55], [-7.31, -5.51, 23.35], [-4.38, 0.97, 7.06], [-9.09, -8.46, 6.82], [-10.74, -6.25, 6.82], [-7.74, -5.74, 7.33], [-2.81, 2.13, 7.51], [-10.41, -7.72, 7.58], [-7.64, -5.67, 8.98], [-4.59, 0.82, 9.07], [-10.27, -7.62, 9.32], [-1.7, 0.38, 9.73], [-4.17, 3.7, 9.73], [-3.08, 1.94, 10.04], [-9.3, -6.9, 11.14], [-3.41, 0.04, 11.51], [-4.98, 2.16, 11.51], [-2.13, 2.64, 11.74], [-7.8, -5.79, 12.23], [-4.78, 0.67, 12.3], [-10.92, -8.1, 13.43], [-9.55, -7.09, 13.5], [-4.59, 0.81, 13.99], [-3.31, 3.39, 14.24], [-1.75, 1.29, 14.24], [-8.08, -5.99, 14.57], [-3.59, 1.56, 15.7], [-8.35, -7.83, 16.03], [-9.91, -5.73, 16.03], [-5.43, 0.19, 16.28], [-2.11, 2.65, 16.77], [-9.72, -7.22, 16.84], [-5.23, 0.33, 17.97], [-3.87, 1.35, 18.04], [-9.62, -7.14, 18.59], [-0.92, 0.95, 18.76], [-3.42, 4.28, 18.78], [-2.4, 2.44, 19.04], [-8.49, -6.33, 20.09], [-2.67, 0.65, 20.42], [-4.18, 2.8, 20.62], [-10.13, -7.61, 21.35], [-5.46, 0.25, 21.2], [-4.03, 1.23, 21.25], [-10.28, -7.55, 23.02], [-9.12, -6.37, 23.62], [-3.8, 1.14, 22.89], [-2.93, 3.72, 23.61], [-9.82, -9.08, 23.93], [-5.66, 0.09, 23.28], [-11.71, -4.47, 7.06], [-7.45, -3.02, 6.82], [-9.1, -0.81, 6.82], [-6.09, -0.3, 7.33], [-10.14, -3.31, 7.51], [-8.76, -2.28, 7.58], [-5.99, -0.23, 8.98], [-11.92, -4.62, 9.07], [-8.62, -2.18, 9.32], [-9.03, -5.06, 9.73], [-7.46, -7.18, 9.73], [-10.41, -3.5, 10.04], [-7.65, -1.46, 11.14], [-10.74, -5.4, 11.51], [-8.28, -8.72, 11.51], [-9.46, -2.8, 11.74], [-6.15, -0.35, 12.23], [-12.11, -4.77, 12.3], [-9.27, -2.66, 13.43], [-7.9, -1.65, 13.5], [-11.92, -4.63, 13.99], [-6.6, -7.49, 14.24], [-9.08, -4.15, 14.24], [-6.43, -0.55, 14.57], [-10.92, -3.88, 15.7], [-6.71, -2.39, 16.03], [-8.27, -0.29, 16.03], [-12.76, -5.25, 16.28], [-9.44, -2.79, 16.77], [-8.08, -1.78, 16.84], [-12.56, -5.11, 17.97], [-11.2, -4.09, 18.04], [-7.92, -1.67, 18.55], [-8.28, -4.54, 18.76], [-6.71, -6.6, 18.78], [-9.7, -2.99, 19.05], [-6.9, -0.93, 20.19], [-9.97, -4.89, 20.59], [-7.44, -8.12, 20.59], [-8.61, -2.45, 20.84], [-12.76, -5.2, 21.21], [-11.33, -4.21, 21.32], [-8.54, -2.13, 22.49], [-7.26, -1.01, 22.58], [-11.26, -4.2, 22.99], [-5.98, -6.99, 22.97], [-8.24, -3.49, 23.62], [-13.01, -5.44, 23.3], [-5.63, -4.69, 36.21], [-8.0, -3.55, 36.38], [-7.29, -0.42, 36.24], [-6.6, -2.23, 34.48], [-4.21, -3.5, 34.48], [-8.95, -1.07, 34.52], [-5.62, -4.71, 32.69], [-8.03, -3.39, 32.71], [-7.31, -0.4, 32.71], [-6.6, -2.21, 30.95], [-4.21, -3.51, 30.95], [-8.95, -1.07, 30.94], [-5.61, -4.71, 29.19], [-8.0, -3.42, 29.13], [-7.31, -0.42, 29.17], [-6.6, -2.25, 27.29], [-4.2, -3.48, 27.37], [-8.95, -1.01, 27.33], [-5.54, -4.57, 25.53], [-8.03, -3.62, 25.35], [-7.25, -0.36, 25.69], [-6.41, 2.11, 36.21], [-4.75, -2.19, 36.38], [-4.03, 0.94, 36.24], [-3.35, -0.87, 34.48], [-4.99, 3.3, 34.48], [-5.69, 0.29, 34.52], [-6.41, 2.09, 32.69], [-4.78, -2.03, 32.71], [-4.06, 0.96, 32.71], [-3.35, -0.85, 30.95], [-4.99, 3.29, 30.95], [-5.7, 0.29, 30.94], [-6.42, 2.09, 29.2], [-4.79, -2.06, 29.15], [-4.06, 0.96, 29.2], [-3.36, -0.87, 27.41], [-4.98, 3.27, 27.42], [-5.7, 0.31, 27.42], [-6.39, 2.07, 25.62], [-4.61, -2.06, 25.37], [-4.08, 0.94, 25.73], [-3.16, 3.47, 36.21], [-1.49, -0.83, 36.38], [-9.76, -8.58, 36.24], [-9.07, -10.39, 34.48], [-10.71, -6.22, 34.48], [-2.44, 1.65, 34.52], [-3.15, 3.45, 32.69], [-1.52, -0.67, 32.71], [-9.78, -8.56, 32.71], [-9.07, -10.37, 30.95], [-10.72, -6.23, 30.95], [-2.44, 1.65, 30.94], [-3.16, 3.44, 29.2], [-1.53, -0.68, 29.18], [-9.78, -8.56, 29.18], [-9.09, -10.38, 27.45], [-10.74, -6.25, 27.45], [-2.46, 1.66, 27.37], [-3.16, 3.53, 25.63], [-1.54, -0.82, 25.6], [-9.79, -8.65, 25.64], [-8.88, -6.05, 36.21], [-11.25, -4.91, 36.38], [-6.5, -7.22, 36.24], [-9.85, -3.59, 34.48], [-7.46, -4.86, 34.48], [-8.16, -7.87, 34.52], [-8.88, -6.07, 32.69], [-11.28, -4.75, 32.71], [-6.53, -7.2, 32.71], [-9.85, -3.57, 30.95], [-7.46, -4.87, 30.95], [-8.17, -7.87, 30.94], [-8.87, -6.06, 29.19], [-11.27, -4.74, 29.18], [-6.52, -7.2, 29.16], [-9.82, -3.56, 27.34], [-7.41, -4.89, 27.37], [-8.15, -7.87, 27.39], [-8.96, -6.11, 25.71], [-11.25, -4.84, 25.64], [-6.55, -7.15, 25.7]], "relaxed_positions_A": [[-6.03, -4.47, 7.06], [-5.8, 2.42, 6.82], [-3.41, -0.81, 6.82], [-0.41, -0.3, 7.33], [-4.46, -3.31, 7.51], [-3.08, -2.28, 7.58], [-0.31, -0.23, 8.98], [-6.23, -4.62, 9.07], [-2.94, -2.18, 9.32], [-7.39, 0.38, 9.73], [-5.81, -1.74, 9.73], [-4.72, -3.5, 10.04], [-1.97, -1.46, 11.14], [-5.06, -5.4, 11.51], [-6.63, -3.28, 11.51], [-3.78, -2.8, 11.74], [-0.47, -0.35, 12.23], [-6.43, -4.77, 12.3], [-3.59, -2.66, 13.43], [-2.22, -1.65, 13.5], [-6.24, -4.63, 13.99], [-4.96, -2.05, 14.24], [-7.43, 1.29, 14.24], [-0.75, -0.55, 14.57], [-5.23, -3.88, 15.7], [-5.06, 3.05, 16.03], [-2.58, -0.29, 16.03], [-7.07, -5.25, 16.28], [-3.76, -2.79, 16.77], [-2.39, -1.78, 16.84], [-6.88, -5.11, 17.97], [-5.51, -4.09, 18.04], [-2.25, -1.67, 18.56], [-6.62, 0.94, 18.75], [-5.07, -1.17, 18.79], [-4.05, -3.01, 19.13], [-1.2, -0.87, 20.19], [-4.39, -4.9, 20.58], [-5.83, -2.72, 20.74], [-3.17, -2.38, 21.01], [-7.16, -5.14, 21.3], [-5.65, -4.23, 21.51], [-2.92, -2.01, 22.64], [-1.6, -0.92, 22.43], [-5.56, -4.31, 23.28], [-4.39, -1.55, 23.66], [-6.49, 2.02, 23.56], [-7.32, -5.5, 23.33], [-4.38, 0.97, 7.06], [-9.09, -8.46, 6.82], [-10.74, -6.25, 6.82], [-7.74, -5.74, 7.33], [-2.81, 2.13, 7.51], [-10.41, -7.72, 7.58], [-7.64, -5.67, 8.98], [-4.59, 0.82, 9.07], [-10.27, -7.62, 9.32], [-1.7, 0.38, 9.73], [-4.17, 3.7, 9.73], [-3.08, 1.94, 10.04], [-9.3, -6.9, 11.14], [-3.41, 0.04, 11.51], [-4.98, 2.16, 11.51], [-2.13, 2.64, 11.74], [-7.8, -5.79, 12.23], [-4.78, 0.67, 12.3], [-10.92, -8.1, 13.43], [-9.55, -7.09, 13.5], [-4.59, 0.81, 13.99], [-3.31, 3.39, 14.24], [-1.75, 1.29, 14.24], [-8.08, -5.99, 14.57], [-3.59, 1.56, 15.7], [-8.35, -7.83, 16.03], [-9.91, -5.73, 16.03], [-5.43, 0.19, 16.28], [-2.11, 2.65, 16.77], [-9.72, -7.22, 16.84], [-5.23, 0.33, 17.97], [-3.87, 1.35, 18.04], [-9.61, -7.13, 18.57], [-0.92, 0.96, 18.75], [-3.41, 4.28, 18.77], [-2.4, 2.44, 19.08], [-8.5, -6.32, 20.1], [-2.66, 0.65, 20.42], [-4.15, 2.81, 20.61], [-10.12, -7.55, 21.27], [-5.46, 0.27, 21.18], [-4.02, 1.24, 21.26], [-10.28, -7.53, 22.95], [-9.13, -6.38, 23.6], [-3.8, 1.15, 22.9], [-2.91, 3.71, 23.6], [-9.8, -9.03, 23.87], [-5.67, 0.1, 23.27], [-11.71, -4.47, 7.06], [-7.45, -3.02, 6.82], [-9.1, -0.81, 6.82], [-6.09, -0.3, 7.33], [-10.14, -3.31, 7.51], [-8.76, -2.28, 7.58], [-5.99, -0.23, 8.98], [-11.92, -4.62, 9.07], [-8.62, -2.18, 9.32], [-9.03, -5.06, 9.73], [-7.46, -7.18, 9.73], [-10.41, -3.5, 10.04], [-7.65, -1.46, 11.14], [-10.74, -5.4, 11.51], [-8.28, -8.72, 11.51], [-9.46, -2.8, 11.74], [-6.15, -0.35, 12.23], [-12.11, -4.77, 12.3], [-9.27, -2.66, 13.43], [-7.9, -1.65, 13.5], [-11.92, -4.63, 13.99], [-6.6, -7.49, 14.24], [-9.08, -4.15, 14.24], [-6.43, -0.55, 14.57], [-10.92, -3.88, 15.7], [-6.71, -2.39, 16.03], [-8.27, -0.29, 16.03], [-12.76, -5.25, 16.28], [-9.44, -2.79, 16.77], [-8.08, -1.78, 16.84], [-12.56, -5.11, 17.97], [-11.2, -4.09, 18.04], [-7.91, -1.65, 18.53], [-8.28, -4.53, 18.74], [-6.71, -6.6, 18.77], [-9.71, -3.0, 19.09], [-6.91, -0.94, 20.22], [-9.98, -4.86, 20.53], [-7.45, -8.1, 20.59], [-8.59, -2.45, 20.81], [-12.76, -5.19, 21.2], [-11.34, -4.2, 21.3], [-8.53, -2.13, 22.48], [-7.25, -0.98, 22.51], [-11.21, -4.21, 22.97], [-5.97, -6.99, 22.94], [-8.21, -3.46, 23.63], [-12.98, -5.43, 23.31], [-5.62, -4.71, 36.24], [-7.99, -3.57, 36.41], [-7.27, -0.44, 36.27], [-6.59, -2.25, 34.51], [-4.19, -3.52, 34.51], [-8.93, -1.09, 34.56], [-5.61, -4.73, 32.72], [-8.02, -3.41, 32.74], [-7.3, -0.42, 32.74], [-6.59, -2.23, 30.98], [-4.2, -3.53, 30.98], [-8.94, -1.09, 30.98], [-5.6, -4.71, 29.19], [-7.98, -3.45, 29.14], [-7.3, -0.44, 29.17], [-6.58, -2.27, 27.26], [-4.19, -3.51, 27.34], [-8.93, -1.05, 27.3], [-5.54, -4.58, 25.5], [-8.03, -3.61, 25.37], [-7.25, -0.38, 25.66], [-6.4, 2.09, 36.24], [-4.73, -2.21, 36.41], [-4.02, 0.92, 36.27], [-3.33, -0.89, 34.51], [-4.98, 3.28, 34.51], [-5.68, 0.27, 34.56], [-6.39, 2.07, 32.72], [-4.76, -2.05, 32.74], [-4.05, 0.94, 32.74], [-3.33, -0.87, 30.98], [-4.98, 3.27, 30.98], [-5.68, 0.27, 30.98], [-6.41, 2.08, 29.19], [-4.78, -2.09, 29.15], [-4.04, 0.94, 29.2], [-3.34, -0.9, 27.4], [-4.96, 3.28, 27.4], [-5.68, 0.28, 27.39], [-6.36, 2.09, 25.61], [-4.62, -2.09, 25.38], [-4.05, 0.93, 25.69], [-3.15, 3.45, 36.24], [-1.48, -0.85, 36.41], [-9.74, -8.6, 36.27], [-9.06, -10.41, 34.51], [-10.7, -6.24, 34.51], [-2.43, 1.63, 34.56], [-3.14, 3.43, 32.72], [-1.51, -0.69, 32.74], [-9.77, -8.58, 32.74], [-9.06, -10.39, 30.98], [-10.7, -6.25, 30.98], [-2.43, 1.63, 30.98], [-3.15, 3.44, 29.21], [-1.52, -0.71, 29.2], [-9.78, -8.57, 29.18], [-9.07, -10.4, 27.45], [-10.74, -6.22, 27.43], [-2.43, 1.63, 27.35], [-3.13, 3.51, 25.6], [-1.52, -0.79, 25.6], [-9.76, -8.68, 25.62], [-8.87, -6.07, 36.24], [-11.24, -4.93, 36.41], [-6.49, -7.24, 36.27], [-9.84, -3.61, 34.51], [-7.45, -4.88, 34.51], [-8.15, -7.89, 34.56], [-8.86, -6.09, 32.72], [-11.27, -4.77, 32.74], [-6.51, -7.22, 32.74], [-9.84, -3.59, 30.98], [-7.45, -4.89, 30.98], [-8.15, -7.89, 30.98], [-8.86, -6.07, 29.19], [-11.26, -4.76, 29.2], [-6.51, -7.22, 29.17], [-9.81, -3.58, 27.34], [-7.4, -4.92, 27.35], [-8.15, -7.9, 27.38], [-8.95, -6.11, 25.7], [-11.26, -4.81, 25.62], [-6.55, -7.18, 25.67]], "largest_force_eV_per_A": 0.049}, "notes_on_the_results": {"warnings": ["The Fermi level has reached r²SCAN's own conduction band, whose carriers hold it back, so the barriers are less sure. The edges are read just behind the relaxed atoms."]}, "run_times": ["structure search with the learned potential PET-MAD and D3 (228 atoms): 533 s on 16 vCPUs (AMD EPYC).", "r²SCAN+rVV10 potentials and edges of a bulk crystal in our DFT code (12 atoms): 7 s on 16 vCPUs (AMD EPYC).", "HSE06 band edges of a bulk crystal in our DFT code (12 atoms): 10 s on 16 vCPUs (AMD EPYC).", "r²SCAN+rVV10 relaxation of a slab in our DFT code, 3 runs (84 to 228 atoms): 120 to 916 s each on 16 vCPUs (AMD EPYC, Intel Xeon).", "r²SCAN+rVV10 single point of a slab in our DFT code, 3 runs (84 to 228 atoms): 50 to 456 s each on 16 vCPUs (AMD EPYC)."]}